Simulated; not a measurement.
{"material": "P6₃/mmc LaSeF(10-12) on Pbam Bi₂Al₄O₉(100)", "family": "junctions of semiconductors and insulators", "design": {"substrate": "Bi2Al4O9", "film": "LaSeF", "fit": 1}, "method": "One abrupt interface between two stoichiometric slabs in vacuum, at 0 K, with the film strained to the substrate. Indices are on the axes of each space group's standard setting. Each crystal was relaxed beforehand in r²SCAN+rVV10 in VASP. The learned potential PET-MAD ranked its faces and endings, and with D3 chose the arrangement, and but for magnetic metals and some other magnets set the film's thinning and inner displacements and each slab's far face, which DFT holds as they are. r²SCAN+rVV10 in our DFT code (PAW, 480 eV, dipole correction) relaxed up to 6 Å on each side of the interface, and the same atoms of each slab alone, for up to three pairs of endings. The values are those of the pair with the highest work of separation less the cost of its two cuts, which is the potential's less what the bare slabs gain in DFT. Band edges are those of the unstrained bulk crystals in HSE06, plus any spin–orbit shift from r²SCAN in VASP, lined up by the atoms' potentials in each slab's middle, and followed to the interface along any field there.", "check_against_measurements": {"summary": "The valence offsets were compared with published measurements on 103 pairs, whatever face was measured, and the conduction offsets on 40, many of them derived from measured gaps. They were 0.91 and 0.93 eV off (root mean square). Half of the valence offsets were within 0.38 eV, but 19 missed by over 1 eV, and the worst by 3.9 eV. Sorted afterwards, those with a face that is said to be made neutral by a partly filled plane, or with a warning of a field, did no better than predicting no change, and those with a gap of over 6 eV were about 1.2 eV off. The work and the dipole are unchecked. About a fifth of the library was added after this comparison: most of its magnets, ordered alloys and semimetals, every crystal of over 24 atoms, and those with Pr, Nd or a noble gas.", "properties": {"valence offset": {"bar": "missed, with a mean error in a change of 0.92 eV, against a bar of 0.35 and 1.76 for predicting no change", "least_change_taken_as_resolved": "0.95 eV"}, "conduction offset": {"bar": "missed, with a mean error in a change of 0.70 eV, against a bar of 0.35 and 1.42 for predicting no change", "least_change_taken_as_resolved": "0.95 eV"}}}, "warnings": ["Only those faces of Bi₂Al₄O₉ that have small cells were tried, so it may have one of lower energy.", "Nothing tests how far the two crystals would react in time, or whether this interface could be grown. Other faces, endings or oxygen contents can give very different values."], "caution": "Some of these results are doubtful; see the notes after them.", "substrate": {"formula": "Bi2Al4O9", "space_group": "Pbam", "lattice_lengths_A": [7.695, 8.102, 5.677], "face": "(100)", "cells_in_the_ending": 1, "outer_planes_before_relaxing": "Bi, AlO₄ at 1.5 Å, Al₂O at 2.6 Å", "on_the_relaxed_bare_face": "each element's outermost atom lies at a depth of 0.0 Å for Bi, 1.2 Å for O and 2.1 Å for Al", "hse06_gap_eV": 3.86, "r2scan_rvv10_gap_without_spin_orbit_coupling_eV": 3.17, "spin_orbit_coupling_included": true, "bare_ionisation_energy_eV": 5.74, "bare_electron_affinity_eV": 1.88}, "film": {"formula": "LaSeF", "space_group": "P6_3/mmc", "lattice_lengths_A": [4.205, 4.205, 8.193], "face": "(10-12)", "cells_in_the_ending": 1, "outer_planes_before_relaxing": "LaF, Se₂ at 0.5 Å, LaF at 0.9 Å, LaF at 2.7 Å", "on_the_relaxed_bare_face": "each element's outermost atom lies at a depth of 0.0 Å for F, 0.6 Å for La and 0.6 Å for Se", "note": "The lattice lengths are the unstrained crystal's, and the bare levels the strained film's.", "hse06_gap_eV": 2.45, "r2scan_rvv10_gap_without_spin_orbit_coupling_eV": 2.08, "spin_orbit_coupling_included": true, "bare_ionisation_energy_eV": 5.27, "bare_electron_affinity_eV": 2.83}, "fit": "2 cells of LaSeF(10-12) on 2 of Bi₂Al₄O₉(100), with [1-210] along [010], in 92.0 Å² and 234 atoms; the film is strained by +3.6% and −3.7% in the plane and +0.6% along its normal", "values": {"valence_offset_eV": 1.42, "conduction_offset_eV": 0.01, "work_of_separation_J_per_m2": 0.84, "shortest_distance_across_A": 2.19, "interface_dipole_eV": 0.95, "alignment": "between types I and II, as the two conduction edges are nearly level"}, "standard_errors": {}, "definitions": {"valence_offset_eV": "The film's valence edge less the substrate's.", "conduction_offset_eV": "The film's conduction edge less the substrate's.", "work_of_separation_J_per_m2": "The energy to part the interface into two relaxed slabs, with the film still strained.", "shortest_distance_across_A": "The shortest distance between an atom of the substrate and one of the film.", "interface_dipole_eV": "How far joining raises the film's levels against the substrate's, from where a common vacuum level puts them."}, "search": ["the learned potential PET-MAD, with D3's dispersion, relaxed 32 placings, and has a work of separation of 0.94 J/m² for this one", "Bi₂Al₄O₉ ends, before relaxing and in one cell of its face, in Bi, AlO₄ at 1.5 Å, Al₂O at 2.6 Å", "LaSeF ends, before relaxing and in one cell of its face, in LaF, Se₂ at 0.5 Å, LaF at 0.9 Å, LaF at 2.7 Å"], "other_endings": [], "bonding": "shortest distance across 2.19 Å (La–O, the film's atom first); contacts within 1.17 times their covalent radii and 0.7 Å of both atoms' shortest: La–O 3.3 per nm² at 2.19–2.73 Å, Se–Bi 3.3 per nm² at 2.77–2.98 Å", "structure": {"cell_A": [[0.0, 8.102, 0.0], [-11.353, 0.0, 0.0], [0.0, 0.0, 53.76]], "symbols": "Bi Al O O O O Al Al O O O O O Al Bi Bi Al O O O O Al Al O O O O O Al Bi Bi Al O O O O Al Al O O O O O Al Bi Bi Al O O O O Al Al O O O O O Al Bi Bi Al O O O O Al Al O O O O O Al Bi Bi Al O O O O Al Al O O O O O Al Bi Bi Al O O O O Al Al O O O O O Al Bi Bi Al O O O O Al Al O O O O O Al Bi Bi Al O O O O Al Al O O O O O Al Bi Bi Al O O O O Al Al O O O O O Al Bi La F Se Se La F La F Se Se La F La F Se Se La F La F Se Se La F La F Se Se La F La F Se Se La F La F Se Se La F La F Se Se La F La F Se Se La F La F Se Se La F La F Se Se La F La F Se Se La F La F Se Se La F La F Se Se La F", "substrate_atoms": 150, "positions_from_the_learned_potential_A": [[-5.68, 1.06, 7.23], [-2.84, 2.26, 9.33], [-5.68, 7.5, 8.44], [-2.84, 7.45, 8.65], [-4.31, 1.79, 8.56], [-1.37, 1.78, 8.56], [-1.44, 7.83, 9.61], [-4.24, 7.83, 9.61], [-2.84, 3.84, 9.95], [-1.45, 6.4, 10.75], [-4.23, 6.4, 10.75], [-2.84, 0.95, 10.65], [-5.68, 0.48, 10.68], [-2.84, 5.3, 10.87], [-5.68, 2.69, 11.0], [-5.68, 6.75, 12.28], [-2.84, 1.32, 12.42], [-5.68, 4.59, 12.46], [-2.84, 4.76, 12.54], [-1.41, 2.36, 12.6], [-4.27, 2.36, 12.6], [-4.2, 4.05, 13.56], [-1.48, 4.05, 13.56], [-2.84, 0.0, 13.56], [-4.26, 5.72, 14.54], [-1.42, 5.72, 14.54], [-2.84, 3.34, 14.62], [-5.68, 3.5, 14.67], [-2.84, 6.79, 14.71], [-5.68, 1.34, 14.85], [-5.68, 5.39, 16.13], [-2.84, 2.74, 16.27], [-5.68, 7.55, 16.31], [-2.84, 7.4, 16.35], [-4.26, 1.67, 16.44], [-1.42, 1.67, 16.44], [-1.48, 0.0, 17.41], [-4.2, 0.0, 17.41], [-2.84, 4.05, 17.41], [-1.42, 6.43, 18.39], [-4.26, 6.43, 18.39], [-2.84, 0.71, 18.47], [-5.68, 0.55, 18.51], [-2.84, 5.36, 18.56], [-5.68, 2.71, 18.7], [-5.68, 6.76, 19.98], [-2.84, 1.31, 20.11], [-5.68, 4.61, 20.16], [-2.84, 4.76, 20.2], [-1.42, 2.38, 20.29], [-4.26, 2.38, 20.29], [-4.2, 4.05, 21.26], [-1.48, 4.05, 21.26], [-2.84, 0.0, 21.26], [-4.28, 5.73, 22.2], [-1.44, 5.77, 22.29], [-2.83, 3.34, 22.28], [-5.67, 3.5, 22.37], [-2.89, 6.8, 22.43], [-5.62, 1.36, 22.45], [-5.65, 5.37, 23.83], [-2.79, 2.78, 23.93], [-5.6, 7.63, 24.06], [-3.07, 7.11, 24.25], [-4.2, 1.71, 24.04], [-1.43, 1.65, 24.15], [-1.33, 0.22, 25.34], [-4.25, 0.29, 25.14], [-2.8, 4.18, 24.93], [-1.38, 6.48, 25.96], [-4.01, 6.0, 26.84], [-2.83, 0.75, 26.21], [-5.48, 0.71, 26.46], [-2.92, 5.76, 25.54], [-7.08, 7.93, 27.75], [-11.35, 1.06, 7.23], [-8.52, 2.26, 9.33], [-11.35, 7.5, 8.44], [-8.52, 7.45, 8.65], [-9.98, 1.79, 8.56], [-7.05, 1.78, 8.56], [-7.11, 7.83, 9.61], [-9.92, 7.83, 9.61], [-8.52, 3.84, 9.95], [-7.13, 6.4, 10.75], [-9.9, 6.4, 10.75], [-8.52, 0.95, 10.65], [-0.0, 0.48, 10.68], [-8.51, 5.3, 10.87], [-0.0, 2.69, 11.0], [-0.0, 6.75, 12.28], [-8.52, 1.32, 12.42], [-11.35, 4.59, 12.46], [-8.52, 4.76, 12.54], [-7.08, 2.36, 12.6], [-9.95, 2.36, 12.6], [-9.88, 4.05, 13.56], [-7.15, 4.05, 13.56], [-8.51, 0.0, 13.56], [-9.93, 5.72, 14.54], [-7.1, 5.72, 14.54], [-8.51, 3.34, 14.62], [0.0, 3.5, 14.67], [-8.51, 6.79, 14.71], [0.0, 1.34, 14.85], [0.0, 5.39, 16.13], [-8.51, 2.74, 16.27], [0.0, 7.55, 16.31], [-8.51, 7.4, 16.35], [-9.93, 1.67, 16.44], [-7.1, 1.67, 16.44], [-7.15, 0.0, 17.41], [-9.88, 0.0, 17.41], [-8.51, 4.05, 17.41], [-7.1, 6.43, 18.39], [-9.93, 6.43, 18.39], [-8.51, 0.71, 18.47], [0.0, 0.55, 18.51], [-8.51, 5.36, 18.56], [0.0, 2.71, 18.7], [0.0, 6.76, 19.98], [-8.51, 1.31, 20.11], [0.0, 4.61, 20.16], [-8.51, 4.76, 20.2], [-7.1, 2.38, 20.29], [-9.93, 2.38, 20.29], [-9.88, 4.05, 21.26], [-7.15, 4.05, 21.26], [-8.51, 0.0, 21.26], [-9.94, 5.74, 22.22], [-7.08, 5.71, 22.26], [-8.53, 3.32, 22.28], [-0.01, 3.52, 22.39], [-8.51, 6.76, 22.34], [-11.29, 1.34, 22.63], [-0.0, 5.42, 23.83], [-8.46, 2.75, 23.93], [-11.33, 7.65, 24.14], [-8.48, 7.21, 24.06], [-9.86, 1.68, 24.21], [-7.1, 1.61, 23.97], [-7.09, 0.08, 24.96], [-9.89, 0.14, 25.31], [-8.31, 4.19, 24.86], [-6.94, 6.52, 25.95], [-9.85, 6.43, 26.03], [-8.35, 0.67, 26.16], [-11.28, 0.45, 26.56], [-8.39, 5.8, 25.36], [-0.05, 6.56, 27.53], [-2.79, 1.66, 45.94], [-8.01, 7.73, 46.53], [-10.71, 1.65, 45.77], [-4.95, 7.73, 45.97], [-7.67, 5.7, 45.46], [-1.73, 7.73, 45.6], [-11.34, 7.73, 43.71], [-5.83, 1.66, 43.65], [-8.21, 7.73, 43.14], [-2.57, 1.66, 43.09], [-5.01, 7.73, 42.66], [-10.63, 5.7, 42.6], [-9.0, 1.65, 40.87], [-3.29, 7.73, 40.82], [-5.72, 1.66, 40.38], [-0.04, 7.73, 40.38], [-2.42, 5.71, 39.9], [-8.14, 7.73, 39.94], [-6.5, 7.73, 38.13], [-0.78, 1.65, 38.08], [-3.21, 7.73, 37.65], [-8.89, 1.66, 37.65], [-11.27, 7.73, 37.16], [-5.64, 5.71, 37.2], [-3.99, 1.65, 35.4], [-9.63, 7.73, 35.35], [-0.7, 1.66, 34.91], [-6.38, 7.73, 34.91], [-8.76, 5.71, 34.42], [-3.13, 7.73, 34.46], [-1.47, 7.76, 32.63], [-7.08, 1.66, 32.7], [-9.56, 7.79, 32.22], [-3.86, 1.64, 32.16], [-6.24, 7.77, 31.67], [-0.61, 5.72, 31.67], [-10.45, 1.76, 29.62], [-4.83, 7.91, 29.4], [-7.01, 5.61, 29.63], [-1.65, 7.89, 29.47], [-3.89, 5.66, 28.96], [-9.62, 7.7, 28.9], [-2.79, 5.71, 45.94], [-8.01, 3.68, 46.53], [-10.71, 5.71, 45.77], [-4.95, 3.68, 45.97], [-7.67, 1.65, 45.46], [-1.73, 3.68, 45.6], [-11.34, 3.68, 43.71], [-5.83, 5.71, 43.65], [-8.21, 3.68, 43.14], [-2.57, 5.71, 43.09], [-5.01, 3.68, 42.66], [-10.63, 1.65, 42.6], [-9.0, 5.71, 40.87], [-3.29, 3.68, 40.82], [-5.72, 5.71, 40.38], [-0.04, 3.68, 40.38], [-2.42, 1.66, 39.9], [-8.14, 3.68, 39.94], [-6.5, 3.68, 38.13], [-0.78, 5.71, 38.08], [-3.21, 3.68, 37.65], [-8.89, 5.71, 37.65], [-11.27, 3.68, 37.16], [-5.64, 1.65, 37.2], [-3.99, 5.71, 35.4], [-9.63, 3.68, 35.35], [-0.7, 5.71, 34.91], [-6.38, 3.68, 34.91], [-8.76, 1.66, 34.42], [-3.13, 3.68, 34.46], [-1.52, 3.69, 32.57], [-7.11, 5.69, 32.66], [-9.6, 3.59, 32.23], [-3.87, 5.73, 32.15], [-6.13, 3.64, 31.68], [-0.61, 1.7, 31.61], [-9.92, 5.62, 30.25], [-4.69, 3.45, 29.36], [-7.38, 1.81, 29.72], [-1.5, 3.74, 29.18], [-3.71, 1.56, 28.15], [-9.74, 3.8, 28.8]], "relaxed_positions_A": [[-5.68, 1.06, 7.23], [-2.84, 2.26, 9.33], [-5.68, 7.5, 8.44], [-2.84, 7.45, 8.65], [-4.31, 1.79, 8.56], [-1.37, 1.78, 8.56], [-1.44, 7.83, 9.61], [-4.24, 7.83, 9.61], [-2.84, 3.84, 9.95], [-1.45, 6.4, 10.75], [-4.23, 6.4, 10.75], [-2.84, 0.95, 10.65], [-5.68, 0.48, 10.68], [-2.84, 5.3, 10.87], [-5.68, 2.69, 11.0], [-5.68, 6.75, 12.28], [-2.84, 1.32, 12.42], [-5.68, 4.59, 12.46], [-2.84, 4.76, 12.54], [-1.41, 2.36, 12.6], [-4.27, 2.36, 12.6], [-4.2, 4.05, 13.56], [-1.48, 4.05, 13.56], [-2.84, 0.0, 13.56], [-4.26, 5.72, 14.54], [-1.42, 5.72, 14.54], [-2.84, 3.34, 14.62], [-5.68, 3.5, 14.67], [-2.84, 6.79, 14.71], [-5.68, 1.34, 14.85], [-5.68, 5.39, 16.13], [-2.84, 2.74, 16.27], [-5.68, 7.55, 16.31], [-2.84, 7.4, 16.35], [-4.26, 1.67, 16.44], [-1.42, 1.67, 16.44], [-1.48, 0.0, 17.41], [-4.2, 0.0, 17.41], [-2.84, 4.05, 17.41], [-1.42, 6.43, 18.39], [-4.26, 6.43, 18.39], [-2.84, 0.71, 18.47], [-5.68, 0.55, 18.51], [-2.84, 5.36, 18.56], [-5.68, 2.71, 18.7], [-5.68, 6.76, 19.98], [-2.84, 1.31, 20.11], [-5.68, 4.61, 20.16], [-2.84, 4.76, 20.2], [-1.42, 2.38, 20.29], [-4.26, 2.38, 20.29], [-4.2, 4.05, 21.26], [-1.48, 4.05, 21.26], [-2.84, 0.0, 21.26], [-4.28, 5.73, 22.19], [-1.44, 5.77, 22.27], [-2.83, 3.34, 22.28], [-5.67, 3.5, 22.37], [-2.89, 6.79, 22.43], [-5.62, 1.35, 22.48], [-5.66, 5.38, 23.85], [-2.79, 2.78, 23.93], [-5.59, 7.62, 24.04], [-3.06, 7.11, 24.25], [-4.19, 1.71, 24.05], [-1.43, 1.65, 24.16], [-1.33, 0.22, 25.35], [-4.25, 0.28, 25.16], [-2.79, 4.2, 24.91], [-1.38, 6.48, 25.96], [-4.03, 6.02, 26.82], [-2.84, 0.75, 26.22], [-5.54, 0.68, 26.4], [-2.91, 5.77, 25.55], [-7.1, 7.91, 27.79], [-11.35, 1.06, 7.23], [-8.52, 2.26, 9.33], [-11.35, 7.5, 8.44], [-8.52, 7.45, 8.65], [-9.98, 1.79, 8.56], [-7.05, 1.78, 8.56], [-7.11, 7.83, 9.61], [-9.92, 7.83, 9.61], [-8.52, 3.84, 9.95], [-7.13, 6.4, 10.75], [-9.9, 6.4, 10.75], [-8.52, 0.95, 10.65], [-0.0, 0.48, 10.68], [-8.51, 5.3, 10.87], [-0.0, 2.69, 11.0], [-0.0, 6.75, 12.28], [-8.52, 1.32, 12.42], [-11.35, 4.59, 12.46], [-8.52, 4.76, 12.54], [-7.08, 2.36, 12.6], [-9.95, 2.36, 12.6], [-9.88, 4.05, 13.56], [-7.15, 4.05, 13.56], [-8.51, 0.0, 13.56], [-9.93, 5.72, 14.54], [-7.1, 5.72, 14.54], [-8.51, 3.34, 14.62], [0.0, 3.5, 14.67], [-8.51, 6.79, 14.71], [0.0, 1.34, 14.85], [0.0, 5.39, 16.13], [-8.51, 2.74, 16.27], [0.0, 7.55, 16.31], [-8.51, 7.4, 16.35], [-9.93, 1.67, 16.44], [-7.1, 1.67, 16.44], [-7.15, 0.0, 17.41], [-9.88, 0.0, 17.41], [-8.51, 4.05, 17.41], [-7.1, 6.43, 18.39], [-9.93, 6.43, 18.39], [-8.51, 0.71, 18.47], [0.0, 0.55, 18.51], [-8.51, 5.36, 18.56], [0.0, 2.71, 18.7], [0.0, 6.76, 19.98], [-8.51, 1.31, 20.11], [0.0, 4.61, 20.16], [-8.51, 4.76, 20.2], [-7.1, 2.38, 20.29], [-9.93, 2.38, 20.29], [-9.88, 4.05, 21.26], [-7.15, 4.05, 21.26], [-8.51, 0.0, 21.26], [-9.94, 5.74, 22.22], [-7.08, 5.71, 22.25], [-8.53, 3.32, 22.27], [-0.01, 3.52, 22.39], [-8.51, 6.77, 22.35], [-11.29, 1.34, 22.65], [-0.01, 5.42, 23.83], [-8.46, 2.74, 23.93], [-11.34, 7.64, 24.12], [-8.48, 7.23, 24.07], [-9.86, 1.68, 24.21], [-7.1, 1.62, 23.99], [-7.04, 0.1, 25.01], [-9.88, 0.13, 25.3], [-8.31, 4.21, 24.82], [-6.93, 6.5, 25.93], [-9.86, 6.42, 26.0], [-8.35, 0.65, 26.18], [-11.27, 0.44, 26.54], [-8.39, 5.81, 25.35], [-0.04, 6.58, 27.53], [-2.8, 1.65, 46.0], [-8.02, 7.72, 46.59], [-10.72, 1.65, 45.82], [-4.96, 7.73, 46.03], [-7.68, 5.7, 45.52], [-1.74, 7.73, 45.66], [-11.36, 7.72, 43.77], [-5.84, 1.65, 43.7], [-8.22, 7.73, 43.2], [-2.58, 1.65, 43.15], [-5.03, 7.73, 42.72], [-10.65, 5.7, 42.66], [-9.02, 1.65, 40.93], [-3.3, 7.72, 40.88], [-5.73, 1.65, 40.44], [-0.05, 7.73, 40.44], [-2.44, 5.7, 39.95], [-8.16, 7.72, 40.0], [-6.51, 7.72, 38.19], [-0.8, 1.65, 38.14], [-3.22, 7.73, 37.7], [-8.9, 1.65, 37.7], [-11.28, 7.72, 37.22], [-5.65, 5.7, 37.26], [-4.0, 1.65, 35.45], [-9.64, 7.72, 35.41], [-0.72, 1.65, 34.97], [-6.39, 7.73, 34.97], [-8.78, 5.7, 34.48], [-3.14, 7.72, 34.52], [-1.48, 7.75, 32.7], [-7.11, 1.65, 32.74], [-9.58, 7.79, 32.25], [-3.87, 1.64, 32.18], [-6.26, 7.76, 31.75], [-0.63, 5.7, 31.72], [-10.42, 1.74, 29.77], [-4.81, 7.89, 29.37], [-7.03, 5.6, 29.68], [-1.62, 7.86, 29.51], [-3.89, 5.64, 28.97], [-9.63, 7.7, 28.92], [-2.8, 5.7, 46.0], [-8.02, 3.67, 46.59], [-10.72, 5.7, 45.82], [-4.96, 3.68, 46.03], [-7.68, 1.65, 45.52], [-1.74, 3.67, 45.66], [-11.36, 3.67, 43.77], [-5.84, 5.7, 43.7], [-8.22, 3.67, 43.2], [-2.58, 5.7, 43.15], [-5.03, 3.68, 42.72], [-10.65, 1.65, 42.66], [-9.02, 5.7, 40.93], [-3.3, 3.67, 40.88], [-5.73, 5.7, 40.44], [-0.05, 3.67, 40.44], [-2.44, 1.65, 39.95], [-8.16, 3.67, 40.0], [-6.51, 3.67, 38.19], [-0.8, 5.7, 38.14], [-3.22, 3.68, 37.7], [-8.9, 5.7, 37.7], [-11.28, 3.67, 37.22], [-5.65, 1.65, 37.26], [-4.0, 5.7, 35.45], [-9.64, 3.67, 35.41], [-0.72, 5.7, 34.97], [-6.39, 3.67, 34.97], [-8.78, 1.65, 34.48], [-3.14, 3.67, 34.52], [-1.54, 3.67, 32.65], [-7.14, 5.69, 32.71], [-9.6, 3.59, 32.27], [-3.89, 5.71, 32.17], [-6.18, 3.64, 31.77], [-0.64, 1.69, 31.68], [-10.0, 5.62, 30.28], [-4.69, 3.44, 29.29], [-7.33, 1.78, 29.73], [-1.48, 3.74, 29.2], [-3.69, 1.56, 28.2], [-9.73, 3.78, 28.9]], "largest_force_eV_per_A": 0.062}, "notes_on_the_results": {"warnings": ["The joined cell has rearranged, moving an atom of Bi in Bi₂Al₄O₉ by 1.8 Å, and another search could end elsewhere.", "The crystals have begun to react or mix, and the values include that. These atoms have lost at least half of their shortest bonds to their own crystal, and are bonded to the other: 1 O of Bi₂Al₄O₉ (from Al to La)."]}, "run_times": ["structure search with the learned potential PET-MAD and D3 (234 atoms): 1,007 s on 16 vCPUs (AMD EPYC).", "r²SCAN+rVV10 potentials and edges of a bulk crystal in our DFT code, 2 runs (6 to 30 atoms): 6 to 7 s each on 16 vCPUs (AMD EPYC).", "HSE06 band edges of a bulk crystal in our DFT code (30 atoms): 16 s on 60 vCPUs (AMD EPYC).", "HSE06 band edges of a bulk crystal in our DFT code (6 atoms): 10 s on 16 vCPUs (AMD EPYC).", "r²SCAN+rVV10 relaxation of a slab in our DFT code, 3 runs (84 to 234 atoms): 101 to 1,177 s each on 16 vCPUs (Intel Xeon).", "r²SCAN+rVV10 single point of a slab in our DFT code, 3 runs (84 to 234 atoms): 130 to 455 s each on 16 vCPUs (Intel Xeon)."]}